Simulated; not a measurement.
{"property": "segregation of a dopant, solute or vacancy to a planar fault", "host": "Rh", "host_structure": "fcc", "fault": "coherent twin boundary on (1 1 1)", "guest": "interstitial C", "series": ["Interstitials at the coherent twin boundary on (1 1 1) in fcc Rh"], "definition": "A segregation energy is that of the cell with the guest at a site, less that with it at the reference, 7.7 Å from the fault's middle. A negative one means that the fault binds the guest.", "method": "r²SCAN, with plane waves and PAW, in a fixed periodic cell of 192 sites, in which the faults lie 18 Å apart and the guest 9.3 Å from its images. The learned potential PET-MAD, which knows no charge, relaxed 11 starts, in the empty spheres near the fault and far from it. r²SCAN relaxed every atom from 3 starts, among them the potential's lowest forms, keeping each start's symmetry. The plane waves faded out smoothly about a cutoff of 450 eV, with Gaussian smearing of 0.2 eV, and energies are taken to zero width. It was relaxed on 4×4×1 k-points, and its energy is on 7×7×2. The DFT code's search for lower electronic states ran on each final structure, on the coarser mesh, and included magnetic ones. PBEsol and RPBE repeated the main sites as single points on r²SCAN's structures, at 390 and 390 eV. The structures were scaled by 0.995 for PBEsol and 1.014 for RPBE, which brings the pure host to that functional's own volume. There is no spin–orbit coupling, and no vibration or temperature. Neighbours are listed out to 3.28 Å, or to 1.22 times the nearest one's distance if that is more.", "known_errors": "These segregation energies haven't been checked against measurements. Wider or longer cells, or denser k-meshes, moved the energies of ten substitutional solutes in nonmagnetic elemental metals by 0.005 eV (5%) on average, and at most by 0.02. Larger cells weren't tried in compounds. A search with three times the starts and no symmetry changed one of 13 cases drawn at random, none of them an interstitial, by over 0.01 eV. That was Ni in TiN, by 0.06, which can leave its site in several directions. A metal's expansion is an estimate, corrected by the finer mesh's stress and a guessed stiffness, and can differ by 0.05 Å from its relaxed structure's.", "segregation_energy_on_the_lowest_site_found_in_the_fault's_own_layers_eV": {"r2SCAN": 0.151, "PBEsol": 0.176, "RPBE": 0.154}, "agreement": "The methods agree on the sign. They span 0.025, or 16% of their mean size.", "lowest_site_near_the_fault": {"height_ang": -3.29, "segregation_energy_eV": {"r2SCAN": 0.024, "PBEsol": 0.019, "RPBE": 0.016}}, "sites": [{"height_ang": -1.15, "segregation_energy_eV": {"r2SCAN": 0.151, "PBEsol": 0.176, "RPBE": 0.154}, "r2SCAN": {"neighbours_ang": "3 Rh at 1.984, 3 Rh at 2.013", "bader_charge_e": -0.6, "segregation_on_the_coarser_mesh_eV": 0.146}}, {"height_ang": -3.29, "segregation_energy_eV": {"r2SCAN": 0.024, "PBEsol": 0.019, "RPBE": 0.016}, "r2SCAN": {"neighbours_ang": "3 Rh at 1.995, 3 Rh at 2.000", "bader_charge_e": -0.59, "segregation_on_the_coarser_mesh_eV": 0.019}}, {"height_ang": -7.68, "role": "the reference", "stands_at_eV": 0.0, "r2SCAN": {"neighbours_ang": "6 Rh at 1.999", "bader_charge_e": -0.59}}], "relaxation_volume_at_the_reference_from_the_cell's_pressure_r2SCAN_ang3": 8.2, "clean_fault_r2SCAN": {"energy_mJ_per_m2": 118, "expansion_along_the_normal_ang": 0.0, "volume_for_each_site_ang3": 13.73}, "perfect_crystal_r2SCAN": {"space_group": "Fm-3m (225)", "unstrained_cell_to_which_the_indices_refer": {"a_ang": 3.801, "b_ang": 3.801, "c_ang": 3.801, "alpha": 90.0, "beta": 90.0, "gamma": 90.0}, "bulk_modulus_at_fixed_shape_and_sites_GPa": 281}, "structures_r2SCAN": {"about": "The atoms are those nearest the guest, in Å from it, with z along the fault's normal.", "cell_ang": [[8.063, -4.655, 0.0], [0.0, 9.311, 0.0], [0.0, 0.0, 35.118]], "at_a_height_of_-1.15_ang": ["C 0.000 0.000 0.000", "Rh -1.416 -0.817 -1.124", "Rh 0.000 1.634 -1.124", "Rh 1.416 -0.817 -1.124", "Rh 1.399 0.808 1.201", "Rh 0.000 -1.615 1.201", "Rh -1.399 0.808 1.201", "Rh 0.000 0.000 -3.305", "Rh 2.723 1.572 -1.070", "Rh 0.000 -3.145 -1.070", "Rh -2.723 1.572 -1.070", "Rh -2.718 -1.569 1.172", "Rh 2.718 -1.569 1.172", "Rh 0.000 3.139 1.172", "Rh -1.351 -0.780 3.390", "Rh 0.000 1.560 3.390", "Rh 1.351 -0.780 3.390", "Rh 1.356 2.328 -3.266", "Rh 2.694 0.010 -3.266", "Rh -1.338 -2.338 -3.266", "Rh 1.338 -2.338 -3.266", "Rh -2.694 0.010 -3.266", "Rh -1.356 2.328 -3.266", "Rh -1.356 3.883 -1.055", "Rh 2.685 -3.116 -1.055", "Rh 1.349 -3.877 1.163", "Rh -2.684 3.107 1.163", "Rh 2.702 1.560 3.399", "Rh 0.000 -3.120 3.399", "Rh -2.702 1.560 3.399"], "at_the_reference": ["C 0.000 0.000 0.000", "Rh -1.409 -0.813 -1.161", "Rh 1.410 0.814 1.161", "Rh 0.000 1.627 -1.161", "Rh 1.409 -0.813 -1.161", "Rh 0.000 -1.628 1.161", "Rh -1.410 0.814 1.161", "Rh 2.723 1.572 -1.120", "Rh -2.723 -1.572 1.120", "Rh 0.000 -3.144 -1.120", "Rh 2.723 -1.572 1.120", "Rh -2.723 1.572 -1.120", "Rh 0.000 3.145 1.120", "Rh 0.000 0.000 3.358", "Rh 0.000 0.000 -3.358", "Rh -1.354 3.881 -1.102", "Rh 1.355 -3.881 1.101", "Rh 2.684 -3.113 -1.102", "Rh -2.684 3.114 1.101", "Rh 1.338 2.336 3.320", "Rh 1.354 2.327 -3.319", "Rh 2.692 -0.009 3.320", "Rh 2.692 0.009 -3.319", "Rh -1.354 -2.327 3.320", "Rh -1.339 -2.336 -3.319", "Rh 1.354 -2.327 3.320", "Rh 1.339 -2.336 -3.319", "Rh -2.692 -0.009 3.320", "Rh -2.692 0.009 -3.319", "Rh -1.338 2.336 3.320"]}, "run_times": ["r²SCAN relaxation of the perfect crystal, in the DFT code (1 atoms): 13 s on 8 vCPUs (AMD EPYC).", "r²SCAN relaxation of a fault, with single points of it and of the perfect crystal, in the DFT code (16 atoms): 461 s on 16 vCPUs (AMD EPYC).", "a search of a guest's sites and forms on the learned potential PET-MAD (192 atoms): 38 s on 16 vCPUs (AMD EPYC).", "r²SCAN runs of the wide cell without a guest, in the DFT code, 2 runs (192 atoms): 270 to 958 s each on 16 vCPUs (AMD EPYC, Intel Xeon).", "r²SCAN relaxation and single point of a guest at one site, in the DFT code, 3 runs (193 atoms): 1,812 to 3,912 s each on 32 vCPUs (AMD EPYC, Intel Xeon).", "PBEsol search for the perfect crystal's volume, in the DFT code (1 atoms): 7 s on 8 vCPUs (AMD EPYC).", "PBEsol single points on r²SCAN's structures, in the DFT code, 3 runs (193 atoms): 2,332 to 3,752 s each on 16 vCPUs (Intel Xeon 6975P-C, Intel Xeon Platinum 8488C).", "RPBE search for the perfect crystal's volume, in the DFT code (1 atoms): 8 s on 8 vCPUs (AMD EPYC).", "RPBE single points on r²SCAN's structures, in the DFT code, 3 runs (193 atoms): 2,641 to 3,670 s each on 16 vCPUs (Intel Xeon 6975P-C, Intel Xeon Platinum 8488C)."]}